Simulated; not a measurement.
{"formula": "ScSn", "space_group": "I4_1/amd", "property": "orbital make-up of the electronic states", "method": {"name": "r²SCAN, with Löwdin's projections of the states", "program": "our DFT code", "known_error": "In our tests on 61 crystals, our DFT code and VASP agreed within 0.05 eV on a centre and 1 point on a share nine times in ten, but another choice of orbitals often changes a share by 10 to 60% of itself, and typically moves a centre by 0.1 eV, or by 0.3 for an early metal's d and 0.7 for a metal's p."}, "notes": ["Our DFT code projects the states on free atoms' orbitals, made orthogonal by Löwdin's method, and our own script averages over energy, so counts and shares are approximate.", "A shell's centre is the mean energy of the middle 80% of its filled states, over all its element's atoms, and its marks are the means around their 10% and 90% points. Its count includes its share of the bonds, so a formally empty shell has one too.", "Energies are from the Fermi level, and states are counted down to −17 eV. A shell may have gaps between its marks, so its centre is a mean and needn't be a level. Weight in a distant band can pull a mark far out, and the centre too.", "Densities of states are of both spins, and are converged to about 5%, except beside narrow peaks and in dips. Those at the Fermi level are averaged over about 0.1 eV, so beside a steep edge they take in its tail.", "The rest of the states lies in shells that aren't named, such as most elements' outer s, or in no orbital, as between the atoms. Most metals' empty p shells aren't projected on, so their neighbours' counts and shares take in part of that weight.", "The d shell of Sc is wide enough to take in part of the neighbours' states, so its weight in the filled states and at the Fermi level can be too high.", "These states are calculated without spin–orbit coupling, which would split Sn 5p."], "caution": "The crystal's structure or ground state is in some doubt; see the notes after the results.", "values": {"filled_shells": {"Sc 3d": {"electrons_per_atom": 1.9, "centre_eV": -1.6, "lower_mark_eV": -5.3, "upper_mark_eV": -0.4}, "Sn 5s": {"electrons_per_atom": 1.5, "centre_eV": -7.43, "lower_mark_eV": -9.3, "upper_mark_eV": -3.5}, "Sn 5p": {"electrons_per_atom": 3.0, "centre_eV": -2.56, "lower_mark_eV": -6.0, "upper_mark_eV": -0.8}}, "states_at_the_fermi_level_per_eV_per_atom": 0.27, "mean_states_per_eV_per_atom_in_ranges_from_the_fermi_level": {"−1.5 to 0 eV": 0.67, "−0.3 to 0 eV": 0.28, "0 to 0.3 eV": 0.29, "0 to 1.5 eV": 0.71}, "shares_at_the_fermi_level_percent": {"Sc 3d": 68, "Sn 5p": 25, "Sn 5s": 1, "the rest": 6}, "states_at_the_fermi_level_per_eV_per_atom_of_its_element": {"Sc 3d": 0.37, "Sn 5s": 0.007, "Sn 5p": 0.13}}, "structure": {"origin_choice": 2, "cell": {"a": 4.219, "c": 10.188}, "sites": [["Sc", "4a", 0, 0.75, 0.125], ["Sn", "4b", 0, 0.25, 0.375]], "relaxed_in": "r²SCAN", "starting_structure": "a guess, made by putting other elements into another crystal's structure, and relaxing or resizing it with learned potentials"}, "ground_state": {"method": "r²SCAN", "program": "our DFT code", "energy_above_hull_meV_per_atom": 0, "magnetic_order": "none"}, "notes_on_the_results": {"notes": ["Within 1.5 eV of the Fermi level the density of states, per eV and atom and averaged over about 0.1 eV, is highest (1.60) at +1.40 eV. Within 1.5 eV of the Fermi level it is lowest (0.27) at +0.05 eV.", "The remaining notes are on the crystal's structure and ground state.", "Learned potentials relaxed some other structures of this formula and put them higher, and DFT didn't calculate them, so one may still be lower."]}, "run_times": {"this_property": ["Our DFT code, r²SCAN single point with density of states (4 atoms, 9×9×9 k-mesh, 17×17×17 k-mesh for the density of states): 45 s on 4 vCPUs (AMD EPYC)."]}}